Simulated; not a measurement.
{"material": "Ruddlesden–Popper Sr₅Zr₄O₁₃, stress-free", "wanted": "its energy against competing phases", "series": ["Ruddlesden–Popper Sr₅M₄O₁₃, stress-free: M changes", "Ruddlesden–Popper Srₙ₊₁ZrₙO₃ₙ₊₁, stress-free: n changes", "Ruddlesden–Popper A₅Zr₄O₁₃, stress-free: A changes"], "method": "Plane-wave PAW DFT in VASP 6.6.1 (a patched build, r10), at 0 K and without spin, in a neutral periodic cell, Sr₁₀Zr₈O₂₆. It has a cutoff of 600 eV, mostly the GW potentials, a correction for Pulay stress, and 16 k-points, moved a quarter of a step off Γ. The learned potential PET-MAD searched for distortions from 34 shaken starts, and PBEsol relaxed its lowest 3 minima and went on from the lowest. Each functional relaxed the atoms and the lattice itself, and went on downhill wherever a vibration at Γ was unstable, alone or with a strain, whose stiffness was taken from the learned potential. So only distortions with this cell's period were tried. Each other phase has its own search and relaxations, in a cell and on a k-mesh of its own. HSE06's energies are for the r²SCAN+rVV10 structures, as PBEsol's on a fine k-mesh plus the hybrid's change from it on a coarse one.", "definitions": "A formula unit is that of the undoped host, Sr₅Zr₄O₁₃, with its share of any added or missing atoms. Energies have no zero-point or thermal part, and no surfaces. A cell's framework is the bonds of the cations on Zr's sites, up to 1.3 times each one's mean length. The cell counts as its phase while it keeps most of the ideal framework's bonds, gains few others, and keeps roughly its shape, so it may be tilted, distorted, or rebuilt around a dopant. Coordinations are Hoppe's effective ones. Other compounds of these elements, which weren't tried, may lie lower.", "known_errors": ["These energies have no check against measurements for such oxides.", "In four cases, finer k-meshes moved these energies by up to 1.5 meV per formula unit (6% of that difference), and HSE06's by up to 4 meV (1% of that one).", "The learned potential slightly favours polar forms. Of the first 135 cells that were searched again from another seed, two ended lower, by 1 and 4 meV per formula unit. "], "a_formula_unit_could_split_into": {"perovskite SrZrO₃": 4.0, "rock-salt SrO": 1.0}, "its energy over the compounds into which it could split, in meV per formula unit": {"r²SCAN+rVV10": 128.5, "PBEsol": 69.8, "LDA": 122.3, "HSE06": 55.1, "methods_agree_on_the_sign": "yes"}, "each_phase_in_r²SCAN+rVV10": {"Ruddlesden–Popper": {"space_group": "Cmc2_1", "a_b_c_A": [4.106, 4.106, 37.259], "volume_per_formula_unit_A3": 314.05, "mean_bond_A_and_coordination": {"Sr": [2.639, 7.1], "Zr": [2.096, 6.0]}, "framework's_bonds": {"ideal": 48, "lost": 0, "new": 0}, "largest_shift_from_an_ideal_site_A": 0.48, "HSE06_gap_eV": 5.36}, "perovskite SrZrO₃": {"space_group": "Pnma", "a_b_c_A": [4.103, 4.103, 4.095], "volume_per_formula_unit_A3": 68.93, "mean_bond_A_and_coordination": {"Sr": [2.671, 7.8], "Zr": [2.097, 6.0]}, "framework's_bonds": {"ideal": 24, "lost": 0, "new": 0}, "largest_shift_from_an_ideal_site_A": 0.45, "HSE06_gap_eV": 5.35}, "rock-salt SrO": {"space_group": "Fm-3m", "a_b_c_A": [5.142, 5.142, 5.142], "volume_per_formula_unit_A3": 33.99, "mean_bond_A_and_coordination": {"Sr": [2.571, 6.0]}, "framework's_bonds": {"ideal": 48, "lost": 0, "new": 0}, "largest_shift_from_an_ideal_site_A": 0.0, "HSE06_gap_eV": 4.81}}, "run_times": ["a search with the learned potential PET-MAD, 3 runs (16 to 44 atoms): 47 to 252 s each on 16 vCPUs (AMD EPYC).", "PBEsol relaxation in VASP, 4 runs (44 atoms): 748 to 1,070 s each on 32 vCPUs (AMD EPYC, Intel Xeon).", "PBEsol forces on displaced atoms in VASP, 12 runs (44 atoms): 891 to 2,273 s each on 32 vCPUs (AMD EPYC, Intel Xeon).", "r²SCAN+rVV10 relaxation in VASP (44 atoms): 3,516 s on 32 vCPUs (Intel Xeon).", "PBEsol permittivity and Born charges by perturbation theory in VASP, 2 runs (44 atoms): 4,303 to 6,540 s each on 32 vCPUs (AMD EPYC, Intel Xeon).", "r²SCAN+rVV10 forces on displaced atoms in VASP, 12 runs (44 atoms): 914 to 1,535 s each on 32 vCPUs (AMD EPYC, Intel Xeon).", "r²SCAN+rVV10 relaxation under constant forces in VASP, 2 runs (44 atoms): 2,407 to 2,523 s each on 32 vCPUs (AMD EPYC, Intel Xeon).", "r²SCAN+rVV10 levels on a fine mesh in VASP (44 atoms): 810 s on 32 vCPUs (AMD EPYC).", "PBEsol relaxation under constant forces in VASP, 2 runs (44 atoms): 594 to 635 s each on 32 vCPUs (Intel Xeon).", "PBEsol levels on a fine mesh in VASP, 2 runs (44 atoms): 330 to 636 s each on 32 vCPUs (AMD EPYC, Intel Xeon).", "LDA relaxation in VASP, 2 runs (44 atoms): 825 to 1,381 s each on 32 vCPUs (AMD EPYC, Intel Xeon).", "LDA forces on displaced atoms in VASP, 7 runs (44 atoms): 696 to 1,582 s each on 32 vCPUs (AMD EPYC, Intel Xeon).", "LDA permittivity and Born charges by perturbation theory in VASP (44 atoms): 4,085 s on 32 vCPUs (AMD EPYC).", "LDA relaxation under constant forces in VASP, 2 runs (44 atoms): 852 to 956 s each on 32 vCPUs (AMD EPYC).", "LDA levels on a fine mesh in VASP (44 atoms): 283 s on 32 vCPUs (Intel Xeon).", "HSE06 single point in VASP, 3 runs (16 to 44 atoms): 338 to 1,901 s each on 32 vCPUs (AMD EPYC).", "dielectric-dependent hybrid single point in VASP (44 atoms): 3,119 s on 32 vCPUs (AMD EPYC).", "PBEsol relaxation in VASP, 4 runs (16 to 20 atoms): 110 to 218 s each on 16 vCPUs (AMD EPYC).", "PBEsol forces on displaced atoms in VASP, 3 runs (16 to 20 atoms): 356 to 692 s each on 16 vCPUs (AMD EPYC, Intel Xeon).", "r²SCAN+rVV10 relaxation in VASP, 2 runs (16 to 20 atoms): 877 to 925 s each on 16 vCPUs (AMD EPYC).", "PBEsol permittivity and Born charges by perturbation theory in VASP, 2 runs (16 to 20 atoms): 721 to 752 s each on 16 vCPUs (AMD EPYC).", "r²SCAN+rVV10 forces on displaced atoms in VASP, 3 runs (16 to 20 atoms): 724 to 888 s each on 16 vCPUs (AMD EPYC, Intel Xeon).", "LDA relaxation in VASP, 2 runs (16 to 20 atoms): 265 to 299 s each on 16 vCPUs (AMD EPYC).", "LDA forces on displaced atoms in VASP, 3 runs (16 to 20 atoms): 158 to 689 s each on 16 vCPUs (AMD EPYC, Intel Xeon).", "PBEsol levels on a fine mesh in VASP, 2 runs (16 to 20 atoms): 141 to 223 s each on 16 vCPUs (AMD EPYC, Intel Xeon)."]}